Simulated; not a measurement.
{"series": "Adsorption of ZrCl4 on anatase TiO₂(001)", "what_changes": "how the surface is ended", "about": "These values are gathered from the members' own records, and the series may have further members that aren't given here. A pair of members is compared in the methods that have both. The methods disagree on it if two put it in opposite orders, each by more than any stated margin, and it's otherwise too close to tell if one is within that margin. Signs are counted likewise. A percentage is null where the mean size is within the margin. Agreement between methods doesn't show that they're right.", "quantities": [{"quantity": "adsorption energy, in eV", "methods_and_checks": ["Plane-wave PAW DFT, with one adsorbate in a periodic slab's cell. A learned potential proposed the poses, r²SCAN+rVV10 relaxed the best, and the other functionals took its lowest structure, which they relaxed again on metals and left as it was elsewhere, so another form may be lower in them. Each value is for the lowest structure found in which the adsorbate stays whole, counted from the clean slab and the free adsorbate, and is negative for binding. A member that reacted in every start, or in effect in its lowest structure, is missing. Reactions weren't searched for and no barrier was calculated, so a member with no remark on a lower product may be only metastable too. Members can also differ in their cell, as each one's coverage shows, and unlike surfaces in their slab's thickness and in how fully they're ended."], "members": [{"member": "bare anatase TiO₂(001)", "note": "0.8 per nm²; Zr bonded to the surface's O at 1.99 Å, with 1 Ti–O bond of the slab opened; counted from a metastable form of the clean slab; its class is unchecked against measurements", "r²SCAN+rVV10": -4.1, "rev-vdW-DF2": -3.46, "RPBE-D3": -2.94, "HSE06-D3": -4.48, "ωB97M-V": -4.13}, {"member": "fluorinated anatase TiO₂(001), with 4.7 terminal F per nm²", "note": "0.8 per nm²; Zr bonded to the surface's O at 2.11 Å; its class is unchecked against measurements", "r²SCAN+rVV10": -2.19, "rev-vdW-DF2": -1.48, "RPBE-D3": -0.5, "HSE06-D3": -2.26, "ωB97M-V": -2.32}, {"member": "hydroxylated anatase TiO₂(001), with 4.7 terminal OH per nm²", "note": "0.8 per nm²; Zr bonded to the surface's O at 2.12 Å; its class is unchecked against measurements", "r²SCAN+rVV10": -1.87, "rev-vdW-DF2": -1.24, "RPBE-D3": -0.59, "HSE06-D3": -1.83, "ωB97M-V": -2.03}], "agreement": {"margin": 0.05, "all methods": {"on_each_member's_sign": {"agree": 3, "disagree": 0}, "on_each_pair's_order": {"agree": 2, "disagree": 1}}, "rev-vdW-DF2 against r²SCAN+rVV10": {"on_each_member's_sign": {"agree": 3, "disagree": 0}, "on_each_pair's_order": {"agree": 3, "disagree": 0}, "mean_difference": 0.66, "mean_absolute_difference_as_percent_of_the_mean_size": 24.3, "mean_absolute_difference_in_changes_between_members_as_percent_of_their_mean_size": 3.6}, "RPBE-D3 against r²SCAN+rVV10": {"on_each_member's_sign": {"agree": 3, "disagree": 0}, "on_each_pair's_order": {"agree": 2, "disagree": 1}, "mean_difference": 1.38, "mean_absolute_difference_as_percent_of_the_mean_size": 50.6, "mean_absolute_difference_in_changes_between_members_as_percent_of_their_mean_size": 23.8}, "HSE06-D3 against r²SCAN+rVV10": {"on_each_member's_sign": {"agree": 3, "disagree": 0}, "on_each_pair's_order": {"agree": 3, "disagree": 0}, "mean_difference": -0.137, "mean_absolute_difference_as_percent_of_the_mean_size": 6.0, "mean_absolute_difference_in_changes_between_members_as_percent_of_their_mean_size": 18.8}, "ωB97M-V against r²SCAN+rVV10": {"on_each_member's_sign": {"agree": 3, "disagree": 0}, "on_each_pair's_order": {"agree": 3, "disagree": 0}, "mean_difference": -0.107, "mean_absolute_difference_as_percent_of_the_mean_size": 3.9, "mean_absolute_difference_in_changes_between_members_as_percent_of_their_mean_size": 5.8}}}]}